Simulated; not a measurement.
{"formula": "ZrTaSn", "space_group": "I4/mmm", "property": "plasma frequency and Fermi velocity", "method": {"name": "r²SCAN", "program": "The DFT code and BoltzTraP2 26.3.1", "known_error": "In our tests on 28 metals, its plasma frequencies missed the measured ones by 13% in the median and were mostly too high, most of all in the magnets Fe and FeSn, at 1.7 and 2.6 times the measured."}, "notes": ["BoltzTraP2 interpolated the bands from 161 irreducible k-points. The sums over the Fermi surface are at 300 K, without spin–orbit coupling. The plasma frequency is Drude's, unscreened. All electrons are taken to have one mean free path λ, which isn't calculated. Correlations that make electrons heavier are left out."], "values": {"plasma_frequency_eV": 3.78, "rms_fermi_velocity_1e5_m_per_s": 5.09, "resistivity_times_mean_free_path_1e-16_ohm_m2": 18.6, "lowest_plasma_frequency_eV": 3.39, "highest_plasma_frequency_eV": 3.95, "resistivity_times_mean_free_path_along_best_axis_1e-16_ohm_m2": 17.7, "resistivity_times_mean_free_path_along_worst_axis_1e-16_ohm_m2": 20.7}, "structure": {"cell": {"a": 4.052, "c": 15.465}, "sites": [["Zr", "4e", 0, 0, 0.1713], ["Ta", "4c", 0, 0.5, 0], ["Sn", "4e", 0, 0, 0.3631]], "relaxed_in": "r²SCAN", "starting_structure": "a guess, made by putting other elements into a known structure and scaling its cell"}, "ground_state": {"method": "r²SCAN", "program": "dft", "energy_above_hull_meV_per_atom": 23, "magnetic_order": "none"}, "notes_on_the_results": {"notes": ["The plasma frequency is 3.95 eV in the ab plane and 3.39 along c, with a root mean square of 3.78. On their own k-mesh, these sums have 0.45 states per eV and atom at the Fermi level.", "The resistivity times λ is 17.7 × 10⁻¹⁶ Ω m² in the ab plane and 20.7 along c, with a harmonic mean of 18.6."]}, "run_times": {"this_property": ["r²SCAN single point with band energies, 2 runs (6 atoms, 400 k-points): 13 s (bands at 65 k-points) and 19 s (bands at 161 k-points) on 4 vCPUs (AMD EPYC).", "r²SCAN single point with band energies (6 atoms, 400 k-points, bands at 320 k-points): 12 s on 16 vCPUs (AMD EPYC).", "BoltzTraP2, band interpolation and Boltzmann transport, 2 runs (6 atoms, 4 bands): 3 s (65 irreducible k-points) and 4 s (161 irreducible k-points) on 4 vCPUs (AMD EPYC).", "Together these used 5.8 vCPU-minutes."]}}